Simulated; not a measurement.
{"material": "P4₂/mnm MnO₂(100) on Fm-3m RbF(100)", "family": "junctions of semiconductors and insulators", "design": {"substrate": "RbF", "film": "MnO2", "fit": 1}, "method": "One abrupt interface between two stoichiometric slabs in vacuum, at 0 K, with the film strained to the substrate. Indices are on the axes of each space group's standard setting. Each crystal was relaxed beforehand in r²SCAN+rVV10 in VASP. The learned potential PET-MAD ranked its faces and endings, and with D3 chose the arrangement, and but for magnetic metals and some other magnets set the film's thinning and inner displacements and each slab's far face, which DFT holds as they are. r²SCAN+rVV10 in our DFT code (PAW, 480 eV, dipole correction) relaxed up to 6 Å on each side of the interface, and the same atoms of each slab alone, for up to three pairs of endings. The values are those of the pair with the highest work of separation less the cost of its two cuts, which is the potential's less what the bare slabs gain in DFT. Band edges are those of the unstrained bulk crystals in HSE06, plus any spin–orbit shift from r²SCAN in VASP, lined up by the atoms' potentials in each slab's middle, and followed to the interface along any field there.", "check_against_measurements": {"summary": "The valence offsets were compared with published measurements on 103 pairs, whatever face was measured, and the conduction offsets on 40, many of them derived from measured gaps. They were 0.91 and 0.93 eV off (root mean square). Half of the valence offsets were within 0.38 eV, but 19 missed by over 1 eV, and the worst by 3.9 eV. Sorted afterwards, those with a face that is said to be made neutral by a partly filled plane, or with a warning of a field, did no better than predicting no change, and those with a gap of over 6 eV were about 1.2 eV off. The work and the dipole are unchecked. About a fifth of the library was added after this comparison: most of its magnets, ordered alloys and semimetals, every crystal of over 24 atoms, and those with Pr, Nd or a noble gas.", "properties": {"valence offset": {"bar": "missed, with a mean error in a change of 0.92 eV, against a bar of 0.35 and 1.76 for predicting no change", "least_change_taken_as_resolved": "0.95 eV"}, "conduction offset": {"bar": "missed, with a mean error in a change of 0.70 eV, against a bar of 0.35 and 1.42 for predicting no change", "least_change_taken_as_resolved": "0.95 eV"}}}, "known_limit": "Our DFT code often warns that a k-mesh, which is shifted off Γ, lacks the crystal's symmetry. For 107 bulk crystals with that warning, the HSE06 gaps were within 0.1 eV of VASP's. Its effect on the slabs is untested.", "warnings": ["HSE06 can miss a magnet's gap by over 1 eV. It makes those of iron(III)'s and chromium(III)'s oxides too wide, and those of manganese(II)'s compounds too narrow.", "Nothing tests how far the two crystals would react in time, or whether this interface could be grown. Other faces, endings or oxygen contents can give very different values."], "caution": "Some of these results are doubtful; see the notes after them.", "substrate": {"formula": "RbF", "space_group": "Fm-3m", "lattice_lengths_A": [5.588, 5.588, 5.588], "face": "(100)", "cells_in_the_ending": 1, "outer_planes_before_relaxing": "RbF, RbF at 2.8 Å", "on_the_relaxed_bare_face": "each element's outermost atom lies at a depth of 0.0 Å for Rb and 0.1 Å for F", "hse06_gap_eV": 7.74, "r2scan_rvv10_gap_without_spin_orbit_coupling_eV": 6.35, "spin_orbit_coupling_included": true, "bare_ionisation_energy_eV": 7.3, "bare_electron_affinity_eV": -0.44}, "film": {"formula": "MnO2", "space_group": "P4_2/mnm", "lattice_lengths_A": [4.381, 4.381, 2.862], "face": "(100)", "cells_in_the_ending": 1, "outer_planes_before_relaxing": "O, Mn at 0.9 Å, O at 1.7 Å, O at 2.2 Å", "on_the_relaxed_bare_face": "each element's outermost atom lies at a depth of 0.0 Å for O and 0.9 Å for Mn", "space_group_note": "The group is that without the spins. The cell was relaxed in a magnetic order of lower symmetry.", "note": "The lattice lengths are the unstrained crystal's, and the bare levels the strained film's.", "hse06_gap_eV": 1.77, "r2scan_rvv10_gap_without_spin_orbit_coupling_eV": 0.38, "spin_orbit_coupling_included": false, "bare_ionisation_energy_eV": 8.68, "bare_electron_affinity_eV": 6.91}, "fit": "4 cells of MnO₂(100) on 3 of RbF(100), with [001] along [001], in 46.8 Å² and 162 atoms; the film is strained by −2.4% and −4.3% in the plane and +3.5% along its normal", "values": {"valence_offset_eV": -0.48, "conduction_offset_eV": -6.45, "work_of_separation_J_per_m2": 0.23, "shortest_distance_across_A": 3.27, "interface_dipole_eV": 0.9, "alignment": "staggered (type II), with the lower conduction edge in MnO₂ and the higher valence edge in RbF"}, "standard_errors": {}, "definitions": {"valence_offset_eV": "The film's valence edge less the substrate's.", "conduction_offset_eV": "The film's conduction edge less the substrate's.", "work_of_separation_J_per_m2": "The energy to part the interface into two relaxed slabs, with the film still strained.", "shortest_distance_across_A": "The shortest distance between an atom of the substrate and one of the film.", "interface_dipole_eV": "How far joining raises the film's levels against the substrate's, from where a common vacuum level puts them."}, "search": ["the learned potential PET-MAD, with D3's dispersion, relaxed 32 placings, and has a work of separation of 0.33 J/m² for this one", "RbF ends, before relaxing and in one cell of its face, in RbF, RbF at 2.8 Å", "MnO₂ ends, before relaxing and in one cell of its face, in O, Mn at 0.9 Å, O at 1.7 Å, O at 2.2 Å", "the potential has no spin, and was given Ge in place of Mn"], "other_endings": [], "bonding": "shortest distance across 3.27 Å (O–Rb, the film's atom first); contacts within 1.17 times their covalent radii and 0.7 Å of both atoms' shortest: O–Rb 8.5 per nm² at 3.27–3.33 Å, Mn–Rb 4.3 per nm² at 3.91–4.06 Å", "magnetism": ["bulk MnO₂ is antiferromagnetic, with 2.7 µB on Mn, which came lowest from 7 collinear starts in VASP's r²SCAN before it was relaxed, by 5 meV for each magnetic atom; longer and non-collinear orders weren't tried, and the real crystal's may differ", "in our DFT code's spheres, which differ from VASP's, its magnetic atoms nearest the interface have 2.4 µB on Mn, against 2.4 µB on Mn at the bare face; inside the slab they have 2.3 to 2.4 µB on Mn", "MnO₂'s cells are counted as magnetic ones, and its slab's moments needn't cancel", "with spins started as in the bulk, the joined cell has 0.0 µB, and its parts 0.0"], "moments_of_the_structures_atoms_bohr_magnetons": [0.0, -0.0, -0.0, -0.0, -0.0, -0.0, -0.0, -0.0, -0.0, -0.0, -0.0, -0.0, -0.0, -0.04, 0.0, -0.0, -0.0, -0.0, 0.0, -0.0, -0.0, -0.0, 0.0, -0.0, -0.0, -0.0, -0.0, -0.04, 0.0, -0.0, -0.0, -0.0, -0.0, -0.0, -0.0, -0.0, -0.0, -0.0, -0.0, -0.0, -0.0, -0.02, -0.03, -2.38, -0.04, 0.05, 2.33, 0.07, -0.05, -2.34, -0.07, 0.07, 2.34, 0.06, -0.06, -2.33, -0.06, 0.06, 2.34, 0.06, -0.07, -2.33, -0.07, 0.07, 2.35, 0.05, -0.06, -2.32, -0.04, 0.04, 2.36, 0.05, -0.03, -2.38, -0.04, 0.05, 2.33, 0.07, -0.05, -2.34, -0.07, 0.07, 2.34, 0.06, -0.06, -2.33, -0.06, 0.06, 2.34, 0.06, -0.07, -2.33, -0.07, 0.07, 2.34, 0.05, -0.06, -2.32, -0.04, 0.04, 2.37, 0.05, -0.03, -2.38, -0.04, 0.05, 2.33, 0.07, -0.05, -2.34, -0.07, 0.07, 2.34, 0.06, -0.06, -2.33, -0.06, 0.06, 2.34, 0.06, -0.07, -2.33, -0.07, 0.07, 2.35, 0.05, -0.06, -2.32, -0.04, 0.04, 2.36, 0.05, -0.03, -2.38, -0.04, 0.05, 2.33, 0.07, -0.05, -2.34, -0.07, 0.07, 2.34, 0.06, -0.06, -2.33, -0.06, 0.06, 2.34, 0.06, -0.07, -2.33, -0.07, 0.07, 2.34, 0.05, -0.06, -2.32, -0.04, 0.04, 2.35, 0.05], "structure": {"cell_A": [[3.951, 3.951, 0.0], [-7.903, 3.951, 0.0], [0.0, 0.0, 56.0]], "symbols": "Rb F Rb F Rb F Rb F Rb F Rb F Rb F Rb F Rb F Rb F Rb F Rb F Rb F Rb F Rb F Rb F Rb F Rb F Rb F Rb F Rb F O Mn O O Mn O O Mn O O Mn O O Mn O O Mn O O Mn O O Mn O O Mn O O Mn O O Mn O O Mn O O Mn O O Mn O O Mn O O Mn O O Mn O O Mn O O Mn O O Mn O O Mn O O Mn O O Mn O O Mn O O Mn O O Mn O O Mn O O Mn O O Mn O O Mn O O Mn O O Mn O O Mn O O Mn O O Mn O O Mn O O Mn O O Mn O O Mn O O Mn O", "substrate_atoms": 42, "positions_from_the_learned_potential_A": [[-3.95, 3.95, 6.91], [-1.98, 5.93, 6.96], [-1.97, 5.94, 9.71], [0.0, 0.0, 9.68], [-3.95, 3.95, 12.51], [-1.98, 5.93, 12.51], [-1.98, 5.93, 15.3], [-0.0, 3.95, 15.3], [-3.95, 3.95, 18.09], [-1.98, 5.93, 18.09], [-1.96, 5.93, 20.93], [-3.92, 3.94, 20.82], [-3.9, 3.93, 23.77], [-1.95, 5.94, 23.58], [0.0, 0.0, 6.91], [-5.93, 5.93, 6.96], [-5.92, 5.94, 9.71], [0.0, 3.96, 9.68], [0.0, 0.0, 12.51], [-5.93, 5.93, 12.51], [-5.93, 5.93, 15.3], [-3.95, 3.95, 15.3], [0.0, 0.0, 18.09], [-5.93, 5.93, 18.09], [-5.9, 5.92, 20.94], [-7.88, 3.95, 20.83], [-7.88, 3.96, 23.85], [-5.88, 5.92, 23.6], [0.0, 3.95, 6.91], [-1.98, 1.98, 6.96], [-1.97, 1.98, 9.71], [-3.95, 3.96, 9.68], [-0.0, 3.95, 12.51], [-1.98, 1.98, 12.51], [-1.98, 1.98, 15.3], [3.95, 3.95, 15.3], [-0.0, 3.95, 18.09], [-1.98, 1.98, 18.09], [-1.95, 1.97, 20.94], [0.02, 3.95, 20.86], [0.03, 3.95, 23.8], [-1.93, 1.97, 23.63], [-2.12, 2.2, 49.09], [0.45, 5.56, 48.12], [-3.28, 3.37, 47.37], [1.2, 4.8, 46.62], [-4.05, 4.13, 45.85], [-4.41, 2.52, 45.02], [-1.94, 2.02, 44.39], [0.4, 5.6, 43.56], [-3.15, 3.23, 42.69], [1.29, 4.71, 42.16], [-4.04, 4.12, 41.29], [-4.44, 2.55, 40.42], [-1.97, 2.06, 39.9], [0.4, 5.6, 39.03], [-3.15, 3.23, 38.16], [1.29, 4.71, 37.63], [-4.04, 4.12, 36.76], [-4.44, 2.55, 35.89], [-1.97, 2.06, 35.36], [0.4, 5.6, 34.49], [-3.15, 3.23, 33.62], [1.29, 4.71, 33.09], [-4.04, 4.12, 32.22], [-4.41, 2.52, 31.38], [-1.94, 2.02, 30.74], [0.39, 5.61, 29.94], [-3.24, 3.32, 29.15], [1.15, 4.85, 28.4], [-4.01, 4.08, 27.69], [-4.6, 2.71, 26.67], [-3.11, 7.14, 49.09], [-4.49, 6.55, 48.12], [-0.32, 0.4, 47.37], [-3.74, 5.79, 46.62], [-1.09, 1.17, 45.85], [2.5, 3.5, 45.02], [-2.93, 6.96, 44.39], [-4.54, 6.59, 43.56], [-0.19, 0.26, 42.69], [-3.65, 5.7, 42.16], [-1.08, 1.16, 41.29], [2.48, 3.54, 40.42], [-2.95, 7.0, 39.9], [-4.54, 6.59, 39.03], [-0.19, 0.26, 38.16], [-3.65, 5.7, 37.63], [-1.08, 1.16, 36.76], [2.48, 3.54, 35.89], [-2.95, 7.0, 35.36], [-4.54, 6.59, 34.49], [-0.19, 0.26, 33.62], [-3.65, 5.7, 33.09], [-1.08, 1.16, 32.22], [2.5, 3.5, 31.38], [-2.93, 6.96, 30.74], [-4.55, 6.6, 29.94], [-0.28, 0.36, 29.14], [-3.78, 5.84, 28.39], [-1.05, 1.13, 27.67], [2.31, 3.7, 26.67], [-0.14, 4.18, 49.09], [-1.53, 3.59, 48.12], [-1.31, 5.34, 47.37], [-0.77, 2.83, 46.62], [-2.07, 6.1, 45.85], [-2.44, 4.49, 45.02], [0.04, 4.0, 44.39], [-1.57, 3.63, 43.56], [-1.18, 5.2, 42.69], [-0.68, 2.73, 42.16], [-2.07, 6.1, 41.29], [-2.46, 4.53, 40.42], [0.01, 4.03, 39.9], [-1.57, 3.63, 39.03], [-1.18, 5.2, 38.16], [-0.68, 2.73, 37.63], [-2.07, 6.1, 36.76], [-2.46, 4.53, 35.89], [0.01, 4.03, 35.36], [-1.57, 3.63, 34.49], [-1.18, 5.2, 33.62], [-0.68, 2.73, 33.09], [-2.07, 6.1, 32.22], [-2.44, 4.49, 31.38], [0.04, 3.99, 30.74], [-1.58, 3.64, 29.94], [-1.27, 5.3, 29.14], [-0.82, 2.88, 28.4], [-2.02, 6.05, 27.66], [-2.63, 4.67, 26.68], [-5.08, 5.16, 49.09], [-6.47, 4.57, 48.12], [1.66, 2.38, 47.37], [-5.71, 3.82, 46.62], [0.89, 3.14, 45.85], [0.53, 1.53, 45.02], [-4.9, 4.98, 44.39], [-6.51, 4.62, 43.56], [1.79, 2.24, 42.69], [-5.62, 3.72, 42.16], [0.9, 3.13, 41.29], [0.5, 1.56, 40.42], [-4.93, 5.02, 39.9], [-6.51, 4.62, 39.03], [1.79, 2.24, 38.16], [-5.62, 3.72, 37.63], [0.9, 3.13, 36.76], [0.5, 1.56, 35.89], [-4.93, 5.02, 35.36], [-6.51, 4.62, 34.49], [1.79, 2.24, 33.62], [-5.62, 3.72, 33.09], [0.9, 3.13, 32.22], [0.53, 1.53, 31.38], [-4.9, 4.98, 30.74], [-6.52, 4.62, 29.94], [1.7, 2.33, 29.14], [-5.76, 3.86, 28.39], [0.94, 3.09, 27.67], [0.33, 1.72, 26.67]], "relaxed_positions_A": [[-3.95, 3.95, 6.91], [-1.98, 5.93, 6.96], [-1.97, 5.94, 9.71], [0.0, 0.0, 9.68], [-3.95, 3.95, 12.51], [-1.98, 5.93, 12.51], [-1.98, 5.93, 15.3], [0.0, 3.95, 15.3], [-3.95, 3.95, 18.09], [-1.98, 5.93, 18.09], [-1.96, 5.93, 20.91], [-3.92, 3.94, 20.92], [-3.9, 3.93, 23.77], [-1.95, 5.94, 23.65], [0.0, 0.0, 6.91], [-5.93, 5.93, 6.96], [-5.92, 5.94, 9.71], [0.0, 3.96, 9.68], [0.0, 0.0, 12.51], [-5.93, 5.93, 12.51], [-5.93, 5.93, 15.3], [-3.95, 3.95, 15.3], [0.0, 0.0, 18.09], [-5.93, 5.93, 18.09], [-5.9, 5.92, 20.92], [-7.88, 3.95, 20.94], [-7.88, 3.96, 23.84], [-5.88, 5.92, 23.65], [0.0, 3.95, 6.91], [-1.98, 1.98, 6.96], [-1.97, 1.98, 9.71], [-3.95, 3.96, 9.68], [0.0, 3.95, 12.51], [-1.98, 1.98, 12.51], [-1.98, 1.98, 15.3], [3.95, 3.95, 15.3], [0.0, 3.95, 18.09], [-1.98, 1.98, 18.09], [-1.95, 1.97, 20.92], [0.02, 3.95, 20.95], [0.03, 3.95, 23.8], [-1.93, 1.97, 23.7], [-2.14, 2.22, 49.04], [0.43, 5.58, 48.06], [-3.3, 3.38, 47.32], [1.19, 4.82, 46.56], [-4.07, 4.14, 45.79], [-4.43, 2.53, 44.96], [-1.96, 2.04, 44.33], [0.39, 5.62, 43.5], [-3.17, 3.24, 42.63], [1.28, 4.72, 42.1], [-4.06, 4.14, 41.23], [-4.45, 2.57, 40.36], [-1.98, 2.07, 39.84], [0.39, 5.62, 38.97], [-3.17, 3.24, 38.1], [1.28, 4.72, 37.57], [-4.06, 4.14, 36.7], [-4.45, 2.57, 35.83], [-1.98, 2.07, 35.3], [0.39, 5.62, 34.43], [-3.17, 3.24, 33.56], [1.28, 4.72, 33.04], [-4.06, 4.14, 32.17], [-4.41, 2.51, 31.35], [-1.94, 2.02, 30.7], [0.39, 5.62, 29.88], [-3.26, 3.33, 29.1], [1.15, 4.85, 28.39], [-4.03, 4.1, 27.67], [-4.56, 2.67, 26.71], [-3.12, 7.16, 49.04], [-4.51, 6.56, 48.06], [-0.34, 0.42, 47.32], [-3.75, 5.81, 46.56], [-1.1, 1.18, 45.79], [2.49, 3.52, 44.96], [-2.94, 6.97, 44.33], [-4.55, 6.61, 43.5], [-0.21, 0.28, 42.63], [-3.66, 5.71, 42.1], [-1.09, 1.17, 41.23], [2.46, 3.56, 40.36], [-2.97, 7.01, 39.84], [-4.55, 6.61, 38.97], [-0.21, 0.28, 38.1], [-3.66, 5.71, 37.57], [-1.09, 1.17, 36.7], [2.46, 3.56, 35.83], [-2.97, 7.01, 35.3], [-4.55, 6.61, 34.43], [-0.21, 0.28, 33.56], [-3.66, 5.71, 33.04], [-1.09, 1.17, 32.17], [2.51, 3.5, 31.35], [-2.93, 6.96, 30.69], [-4.55, 6.61, 29.88], [-0.3, 0.37, 29.09], [-3.78, 5.84, 28.39], [-1.07, 1.15, 27.66], [2.35, 3.66, 26.71], [-0.16, 4.19, 49.04], [-1.55, 3.6, 48.06], [-1.32, 5.36, 47.32], [-0.79, 2.84, 46.56], [-2.09, 6.12, 45.79], [-2.45, 4.51, 44.96], [0.02, 4.01, 44.33], [-1.59, 3.64, 43.5], [-1.19, 5.22, 42.63], [-0.7, 2.75, 42.1], [-2.08, 6.11, 41.23], [-2.48, 4.54, 40.36], [-0.01, 4.05, 39.84], [-1.59, 3.64, 38.97], [-1.19, 5.22, 38.1], [-0.7, 2.75, 37.57], [-2.08, 6.11, 36.7], [-2.48, 4.54, 35.83], [-0.01, 4.05, 35.3], [-1.59, 3.64, 34.43], [-1.19, 5.22, 33.56], [-0.7, 2.75, 33.04], [-2.08, 6.11, 32.17], [-2.43, 4.49, 31.35], [0.04, 3.99, 30.7], [-1.59, 3.64, 29.88], [-1.28, 5.31, 29.09], [-0.82, 2.88, 28.39], [-2.05, 6.08, 27.66], [-2.59, 4.64, 26.71], [-5.1, 5.18, 49.04], [-6.48, 4.59, 48.06], [1.64, 2.39, 47.32], [-5.73, 3.83, 46.56], [0.87, 3.16, 45.79], [0.51, 1.54, 44.96], [-4.92, 5.0, 44.33], [-6.53, 4.63, 43.5], [1.77, 2.25, 42.63], [-5.64, 3.74, 42.1], [0.88, 3.15, 41.23], [0.49, 1.58, 40.36], [-4.95, 5.04, 39.84], [-6.53, 4.63, 38.97], [1.77, 2.25, 38.1], [-5.64, 3.74, 37.57], [0.88, 3.15, 36.7], [0.49, 1.58, 35.83], [-4.95, 5.04, 35.3], [-6.53, 4.63, 34.43], [1.77, 2.25, 33.56], [-5.64, 3.74, 33.04], [0.88, 3.15, 32.17], [0.53, 1.52, 31.35], [-4.9, 4.98, 30.69], [-6.53, 4.63, 29.88], [1.68, 2.35, 29.09], [-5.76, 3.86, 28.39], [0.92, 3.11, 27.67], [0.37, 1.68, 26.71]], "largest_force_eV_per_A": 0.06}, "notes_on_the_results": {"warnings": ["The slab of RbF carries a field, by which its levels are put 0.14 eV higher at the interface than in its middle. The values are less sure for that."]}, "run_times": ["structure search with the learned potential PET-MAD and D3 (162 atoms): 253 s on 16 vCPUs (Intel Xeon).", "r²SCAN+rVV10 potentials and edges of a bulk crystal in our DFT code, 2 runs (2 to 6 atoms): 7 s each on 16 vCPUs (AMD EPYC).", "HSE06 band edges of a bulk crystal in our DFT code, 2 runs (2 to 6 atoms): 4 to 12 s each on 16 vCPUs (AMD EPYC).", "r²SCAN+rVV10 relaxation of a slab in our DFT code, 3 runs (42 to 162 atoms): 18 to 1,559 s each on 16 vCPUs (AMD EPYC).", "r²SCAN+rVV10 single point of a slab in our DFT code (162 atoms): 313 s on 60 vCPUs (AMD EPYC).", "r²SCAN+rVV10 single point of a slab in our DFT code, 2 runs (42 to 120 atoms): 14 to 498 s each on 16 vCPUs (AMD EPYC, Intel Xeon)."]}